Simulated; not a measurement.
{"property": "local vibrational modes of a defect", "host": "zinc-blende GaAs", "formula": "GaAs", "defect": "Be on a site of Ga paired with Se on a site of As", "symbol": "Be_Ga–Se_As", "charge": "0", "space_group_of_the_host": "F-43m", "series": ["Local modes of Be on a site of Ga paired with another defect, in zinc-blende GaAs", "Local modes of Be_Ga–Se_As in zinc-blende GaAs, by charge", "Local modes of Be_Ga–Se_As(0) across hosts"], "method": "Every value is calculated by DFT, and not measured, in the plane-wave PAW program VASP 6.6.1, and is in the meta-GGA r²SCAN unless it's under another method's name. The cell has 64 sites, on the lattice of r²SCAN in our DFT code, with a shifted 2×2×2 k-mesh, a cutoff of 500 eV and the PAW files As_GW, Be, Ga_d_GW and Se_GW. Each run began with a rough one in PBEsol. The form and spin that it starts from were the lowest at this charge in HSE06, in a search of many sites, shapes and spins in our DFT code, on an earlier build, in which this charge is stable for some Fermi levels. That leaves out states whose carrier spreads into the host's bands. Such a search misses a lower form in about 4% of cases. r²SCAN relaxed that start, and moved the light atom (Be#1) by ±0.02 Å along three axes. The other force constants began as the perfect supercell's in r²SCAN, with guessed springs for new bonds. Those that a local mode needs were then calculated, by further moves along it, until at least 95% of it lay along calculated moves. That analysis is by our own code. To compare methods, r²SCAN, the screened hybrid HSE06 and the GGAs PBEsol and RPBE were each set to relax the defect in a cell of 64 sites with one k-point, and to move it there along the highest of those modes, up to three (only the highest of a degenerate set), allowing for a small change in their shape. All keep that one lattice. Each method's own would change its values. There is no dispersion term, spin–orbit coupling, temperature or zero-point expansion of the lattice.", "lab_check": "For modes of heavier atoms, r²SCAN passed a check against 45 measured lines in semiconductors, with none in an oxide. It found no mode for one. Its harmonic values of the rest were 2.0% off on average and 9% at worst, and its changes between defects in one host were 8% off, with the right sign in 269 of the 270 that were over 3%. HSE06 was about 2% off, and PBEsol and RPBE 3 to 4% too low. Over both H and heavier atoms, 45 isotope shifts were 4.6% off. Most of the measured lines were read in abstracts, reviews and tables, and no mode in a gap of the host's bands was among them.", "known_error": "No larger cell was tried in this host. In silicon, a cell of this size with this k-mesh mostly gave wavenumbers up to 3% lower than one of 216 sites, and another structure for H beside Pt or Ag. Harder PAW files at 950 eV changed 115 defects' modes by 0.5% on average and 7% at most. Moving every atom changed three defects' by at most 0.2%. A mode near a band's edge can count as local in one cell and not in another, and one can be missed if it's weakly localised, above all in a gap, or if it lies mostly on a displaced neighbour. Under 1,000 cm⁻¹ HSE06's values, which come from its forces, are now and then rough. ", "definitions": "A local mode here lies outside the perfect crystal's phonon bands (over 1% above their top, or in a gap and 2.5% clear of them), and has at least 30% of its kinetic energy on the light atoms and their neighbours. The defect's other atoms may have modes of their own, which are given apart, and only where they were calculated and lie over 2% above the bands. The point group is that of the atoms within about 3 Å of the defect, to 0.05 Å. Modes that it makes degenerate are given as one, at their mean, since the cell's shape and its k-points can split them, and can lower the point group too. Wavenumbers are harmonic unless they're called anharmonic, and are for each element's commonest isotope. Whether a mode shows in infrared absorption or Raman scattering isn't calculated. A light atom's force constants and own wavenumbers are with every other atom held, along its three principal axes, and aren't lines of a spectrum. Its quartiles are those of the wavenumbers among which its kinetic energy along that axis is shared once all atoms move. Inside the host's bands these are rough, since they rest mostly on the perfect crystal's force constants, and are no sharp lines. A small v is a vacancy.", "structure_in_r²SCAN": {"shape": "One Be lies on a 4-fold site of Ga, with 3 As at 2.28 Å and 1 Se at 2.39 Å. One Se lies on a 4-fold site of As, with 1 Be at 2.39 Å and 3 Ga at 2.55 Å. Those two atoms are 2.39 Å apart.", "point_group": "C3v", "atoms_Å": {"Be#1": "0.000 0.000 0.000", "As#2": "1.300 1.350 1.299", "As#3": "-1.350 -1.301 1.300", "As#4": "1.299 -1.300 -1.351", "Se#5": "-1.382 1.383 -1.383"}, "largest_force_left_eV/Å": 0.007}, "electrons_in_r²SCAN": {"net_spin_μB": 0, "least_gap_within_one_spin_at_the_k_point_eV": 1.69, "energies_of_other_net_spins_above_it_unrelaxed_with_64_sites_and_one_k_point_eV": {"2 μB": 1.62}}, "top_of_the_host's_phonon_bands_in_r²SCAN": "285 cm⁻¹, from the force constants of a perfect cell of 216 sites. Those lack the long-range field of the longest longitudinal optical waves, which may lie higher, or in a gap. Without that field a gap among the optical bands can also close, and a mode in it then isn't listed.", "local_modes": [{"r²SCAN_wavenumber_cm⁻¹": 487, "degeneracy": 2, "split_in_this_cell_into_cm⁻¹": [487, 487], "lies": "71% above the host's phonon bands", "shares_of_its_kinetic_energy": {"Be#1": 0.93, "As#3": 0.02, "As#4": 0.02, "As#2": 0.02}, "by_method_with_64_sites_and_one_k_point_cm⁻¹": {"r²SCAN": 487, "HSE06": 498, "PBEsol": 489, "RPBE": 515}, "methods'_range_as_%_of_their_mean": 5.6}, {"r²SCAN_wavenumber_cm⁻¹": 371, "degeneracy": 1, "lies": "30% above the host's phonon bands", "shares_of_its_kinetic_energy": {"Be#1": 0.9, "As#3": 0.02, "As#2": 0.02, "As#4": 0.02}, "moves_for_a_longest_of_1": {"Be#1": "0.58 -0.58 0.58", "As#2": "-0.04 -0.01 -0.04", "As#3": "0.01 0.04 -0.04", "As#4": "-0.04 0.04 0.01"}, "changes_of_bonds_with_those_moves": {"Be#1–As#2": -0.36, "Be#1–As#4": -0.36, "Be#1–As#3": -0.36, "Be#1–Se#5": 1.03}, "direction_of_Be#1's_move": "0° from a ⟨111⟩ direction", "by_method_with_64_sites_and_one_k_point_cm⁻¹": {"r²SCAN": 368, "HSE06": 390, "PBEsol": 399, "RPBE": 398}, "methods'_range_as_%_of_their_mean": 8.1}], "light_atoms_in_r²SCAN": [{"atom": "Be#1", "neighbours_Å": {"As#2": 2.281, "As#4": 2.281, "As#3": 2.281, "Se#5": 2.395}, "principal_axes": [{"axis": "-0.17 -0.78 -0.61", "force_constant_eV/Å²": 7.4, "own_wavenumber_cm⁻¹": 472, "quartiles_cm⁻¹": [490, 490, 490]}, {"axis": "0.80 0.25 -0.55", "force_constant_eV/Å²": 7.38, "own_wavenumber_cm⁻¹": 472, "quartiles_cm⁻¹": [490, 490, 490]}, {"axis": "0.58 -0.58 0.58", "force_constant_eV/Å²": 4.21, "own_wavenumber_cm⁻¹": 357, "quartiles_cm⁻¹": [370, 370, 370]}]}], "bonds_by_method_with_64_sites_and_one_k_point_Å": {"mean from Be#1 to As#2, As#4 and As#3": {"r²SCAN": 2.283, "HSE06": 2.275, "PBEsol": 2.276, "RPBE": 2.261}}, "host_crystal": {"primitive_cell_Å": ["2.8340 -2.8341 0.0000", "-2.8340 0.0000 -2.8340", "2.8340 2.8341 0.0000"], "supercell_matrices": {"64 sites": [[2, 4, 2], [2, 0, 2], [2, 0, -2]]}}, "run_times": ["r²SCAN relaxation, force constants and local modes, in VASP, in the small cell, on a 2×2×2 k-mesh (64 atoms): 1,908 s on 32 vCPUs (Intel Xeon).", "r²SCAN relaxation and displacements, in VASP, in the small cell (64 atoms): 558 s on 16 vCPUs (Intel Xeon).", "HSE06 relaxation and displacements, in VASP, in the small cell (64 atoms): 1,317 s on 32 vCPUs (Intel Xeon).", "PBEsol relaxation and displacements, in VASP, in the small cell (64 atoms): 274 s on 16 vCPUs (AMD EPYC).", "RPBE relaxation and displacements, in VASP, in the small cell (64 atoms): 348 s on 16 vCPUs (AMD EPYC).", "r²SCAN single point at another spin, in VASP, in the small cell (64 atoms): 110 s on 32 vCPUs (AMD EPYC)."]}